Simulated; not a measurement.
{"material": "Fm-3m PtSn₂(111) on Fm-3m K₂SnCl₆(111)", "family": "metals on semiconductors and insulators", "design": {"substrate": "K2SnCl6", "film": "PtSn2", "fit": 1}, "method": "One abrupt interface between two stoichiometric slabs in vacuum, at 0 K, with the film strained to the substrate. Indices are on the axes of each space group's standard setting. Each crystal was relaxed beforehand in r²SCAN+rVV10 in VASP. The learned potential PET-MAD ranked its faces and endings, and with D3 chose the arrangement, and but for magnetic metals and some other magnets set the film's thinning and inner displacements and each slab's far face, which DFT holds as they are. r²SCAN+rVV10 in our DFT code (PAW, 480 eV, dipole correction) relaxed up to 6 Å on each side of the interface, and the same atoms of each slab alone, for up to three pairs of endings. The values are those of the pair with the highest work of separation less the cost of its two cuts, which is the potential's less what the bare slabs gain in DFT. Band edges are those of the unstrained bulk crystals in HSE06, plus any spin–orbit shift from r²SCAN in VASP, lined up by the atoms' potentials in each slab's middle, and followed to the interface along any field there.", "check_against_measurements": {"summary": "The barriers were compared with published measurements on 249 pairs, whatever face was measured and with a pair's two barriers related by its measured gap, and were 0.45 eV off for electrons and 0.53 for holes (root mean square), with the largest misses on wide gaps. Their differences between two substrates under one metal beat predicting none, though for electrons only narrowly without the gaps of over 5 eV, but those between two metals on one substrate didn't: they were 0.44 eV off against 0.38, though 70% of those measured at 0.2 eV or more had the right sign. The works were compared with those of 62 pairs, mostly from liquid drops on ceramics or glass and then raised by 28% (the median by which the solid metals' calculated surface energies exceed their liquids' measured surface tensions), and were 0.76 J/m² too high on average, most of all on nitrides, SiC and diamond, and their differences were worse than predicting none (1.04 against 0.54 J/m²). The dipole is unchecked. Where two metals' barriers were calculated to differ by 0.65 eV or more, the measured difference was typically a third of that, so a ranking of metals is the calculation's, and may not hold in real contacts. The 25 electron barriers that were calculated at 0.6 eV or less, with 1.5 eV or more for holes, were 0.5 eV too low on average. About a fifth of the library was added after this comparison: most of its magnets, ordered alloys and semimetals, every crystal of over 24 atoms, and those with Pr, Nd or a noble gas. Eleven electron barriers with those metals, seven of them Cr's, were then 0.77 eV off, or 0.43 without Cr on BN, which was 2.2 eV too low. Three more were stopped unfinished.", "properties": {"electron barrier": {"bar": "missed, with an error in a change of substrate of 0.63 eV, against a bar of 0.40 and 1.31 for predicting no change", "least_change_taken_as_resolved": "0.65 eV"}, "hole barrier": {"bar": "missed, with an error in a change of substrate of 0.80 eV, against a bar of 0.40 and 1.71 for predicting no change", "least_change_taken_as_resolved": "0.8 eV"}}, "failed": {"a barrier's change between two metals on one substrate": "an error of 0.44 eV, against a bar of 0.40 and 0.38 for predicting no change", "work of separation": "an error in a change of 1.04 J/m², against a bar of 0.45 and 0.54 for predicting no change"}}, "known_limit": "Against measurements of liquid metals on crystals with a gap, this method's works of separation did worse than predicting no change. They are those of ideal, clean faces, and can be many times the measured ones, above all on diamond, SiC and nitrides. Our DFT code often warns that a k-mesh, which is shifted off Γ, lacks the crystal's symmetry. For 107 bulk crystals with that warning, the HSE06 gaps were within 0.1 eV of VASP's. Its effect on the slabs is untested.", "warnings": ["Nothing tests how far the two crystals would react in time, or whether this interface could be grown. Other faces, endings or oxygen contents can give very different values."], "caution": "Some of these results are doubtful; see the notes after them.", "substrate": {"formula": "K2SnCl6", "space_group": "Fm-3m", "lattice_lengths_A": [9.881, 9.881, 9.881], "face": "(111)", "cells_in_the_ending": 1, "outer_planes_before_relaxing": "KCl₃, Sn at 1.4 Å, KCl₃ at 2.8 Å", "on_the_relaxed_bare_face": "each element's outermost atom lies at a depth of 0.0 Å for Cl, 0.3 Å for K and 1.3 Å for Sn", "hse06_gap_eV": 3.7, "r2scan_rvv10_gap_without_spin_orbit_coupling_eV": 2.86, "spin_orbit_coupling_included": true, "bare_ionisation_energy_eV": 7.87, "bare_electron_affinity_eV": 4.17}, "film": {"formula": "PtSn2", "space_group": "Fm-3m", "lattice_lengths_A": [6.455, 6.455, 6.455], "face": "(111)", "cells_in_the_ending": 1, "outer_planes_before_relaxing": "Sn, Pt at 0.9 Å, Sn at 1.9 Å", "on_the_relaxed_bare_face": "each element's outermost atom lies at a depth of 0.0 Å for Sn and 1.1 Å for Pt", "note": "The lattice lengths are the unstrained crystal's, and the bare levels the strained film's.", "bare_work_function_eV": 4.32}, "fit": "7 cells of PtSn₂(111) on 3 of K₂SnCl₆(111), with [2-31] along [1-21], in 126.8 Å² and 192 atoms; the film is strained by +0.2% and +0.2% in the plane and −0.1% along its normal", "values": {"electron_barrier_eV": 0.19, "hole_barrier_eV": 3.5, "work_of_separation_J_per_m2": 0.23, "shortest_distance_across_A": 3.3, "interface_dipole_eV": -0.04}, "standard_errors": {"electron_barrier_eV": 0.2, "hole_barrier_eV": 0.2, "interface_dipole_eV": 0.2}, "definitions": {"electron_barrier_eV": "The substrate's conduction edge less the Fermi level.", "hole_barrier_eV": "The Fermi level less the substrate's valence edge.", "work_of_separation_J_per_m2": "The energy to part the interface into two relaxed slabs, with the film still strained.", "shortest_distance_across_A": "The shortest distance between an atom of the substrate and one of the film.", "interface_dipole_eV": "How far joining raises the film's levels against the substrate's, from where a common vacuum level puts them.", "standard_errors": "Rough allowances for tied endings, a field in a slab, charge in r²SCAN's bands or a semimetal's gap on the k-mesh. They aren't statistical, and leave out the method's own error."}, "search": ["the learned potential PET-MAD, with D3's dispersion, relaxed 32 placings, and has a work of separation of 0.35 J/m² for this one", "K₂SnCl₆ ends, before relaxing and in one cell of its face, in KCl₃, Sn at 1.4 Å, KCl₃ at 2.8 Å", "PtSn₂ ends, before relaxing and in one cell of its face, in Sn, Pt at 0.9 Å, Sn at 1.9 Å"], "other_endings": [], "bonding": "shortest distance across 3.30 Å (Sn–Cl, the film's atom first); contacts within 1.17 times their covalent radii and 0.7 Å of both atoms' shortest: Sn–K 2.4 per nm² at 3.78–3.80 Å", "structure": {"cell_A": [[0.0, 12.101, 0.0], [-10.48, -6.051, 0.0], [0.0, 0.0, 50.4]], "symbols": "K Cl Cl Cl Sn Cl Cl Cl K K Cl Cl Cl Sn Cl Cl Cl K K Cl Cl Cl Sn Cl Cl Cl K K Cl Cl Cl Sn Cl Cl Cl K K Cl Cl Cl Sn Cl Cl Cl K K Cl Cl Cl Sn Cl Cl Cl K K Cl Cl Cl Sn Cl Cl Cl K K Cl Cl Cl Sn Cl Cl Cl K K Cl Cl Cl Sn Cl Cl Cl K K Cl Cl Cl Sn Cl Cl Cl K K Cl Cl Cl Sn Cl Cl Cl K K Cl Cl Cl Sn Cl Cl Cl K Sn Pt Sn Sn Pt Sn Sn Pt Sn Sn Pt Sn Sn Pt Sn Sn Pt Sn Sn Pt Sn Sn Pt Sn Sn Pt Sn Sn Pt Sn Sn Pt Sn Sn Pt Sn Sn Pt Sn Sn Pt Sn Sn Pt Sn Sn Pt Sn Sn Pt Sn Sn Pt Sn Sn Pt Sn Sn Pt Sn Sn Pt Sn Sn Pt Sn Sn Pt Sn Sn Pt Sn Sn Pt Sn Sn Pt Sn Sn Pt Sn Sn Pt Sn", "substrate_atoms": 108, "positions_from_the_learned_potential_A": [[-6.99, 4.03, 7.47], [-1.74, 1.0, 7.16], [-3.49, 4.04, 7.15], [-5.25, 1.01, 7.16], [-6.99, -0.0, 8.52], [-8.77, 5.07, 9.98], [-6.99, 1.97, 9.98], [-5.2, 5.06, 9.98], [-3.49, 2.02, 10.03], [-6.99, 0.0, 12.85], [-5.22, 3.01, 12.87], [-3.49, 0.03, 12.87], [-1.77, 3.01, 12.87], [-3.49, 2.02, 14.27], [-1.77, 1.02, 15.68], [-3.49, 4.01, 15.68], [-5.22, 1.02, 15.68], [-6.99, 4.03, 15.7], [-3.49, 2.02, 18.55], [-8.71, 5.03, 18.57], [-6.99, 2.04, 18.57], [-5.26, 5.03, 18.57], [-6.99, 4.03, 19.98], [-5.26, 3.04, 21.39], [-6.99, 6.02, 21.39], [-8.71, 3.04, 21.39], [-6.99, 0.0, 21.41], [-6.99, 4.03, 24.11], [-1.59, 1.14, 24.32], [-3.72, 4.04, 24.36], [-5.18, 0.81, 24.33], [-7.0, 0.01, 25.76], [-8.89, 4.82, 27.2], [-6.71, 1.98, 27.2], [-5.33, 5.29, 27.22], [-3.45, 1.95, 26.81], [-0.0, 4.03, 7.47], [-5.24, 7.05, 7.16], [-6.98, -2.01, 7.15], [-8.74, -5.04, 7.16], [-10.48, 6.05, 8.52], [-1.78, 5.07, 9.98], [-0.0, 1.97, 9.98], [-8.69, -0.99, 9.98], [-6.99, -4.03, 10.03], [0.0, 0.0, 12.85], [-8.71, -3.04, 12.87], [-6.99, 6.08, 12.87], [-5.26, 9.06, 12.87], [-6.99, -4.03, 14.27], [-5.26, 7.07, 15.68], [-6.99, -2.04, 15.68], [-8.71, 7.07, 15.68], [-10.48, -2.02, 15.7], [-6.99, -4.03, 18.55], [-1.72, 5.03, 18.57], [0.0, 2.04, 18.57], [-8.76, -1.02, 18.57], [0.0, 4.03, 19.98], [-8.76, -3.01, 21.39], [-0.0, 6.02, 21.39], [-1.72, 3.04, 21.39], [0.0, 0.0, 21.41], [-0.01, 4.03, 24.11], [-5.12, 7.19, 24.34], [-7.19, -1.96, 24.32], [-8.63, 6.85, 24.35], [-10.45, 6.04, 25.76], [-1.85, 4.89, 27.15], [-10.27, -4.05, 27.16], [-8.81, -0.83, 27.17], [-6.96, -3.97, 26.82], [-3.49, 10.08, 7.47], [-8.73, 1.0, 7.16], [-10.48, 4.04, 7.15], [-1.76, 7.06, 7.16], [-3.49, 6.05, 8.52], [-5.27, -0.98, 9.98], [-3.5, 8.02, 9.98], [-1.7, 11.11, 9.98], [-0.0, 8.07, 10.03], [-3.49, 6.05, 12.85], [-1.72, 9.06, 12.87], [0.0, 6.08, 12.87], [-8.76, 3.01, 12.87], [-10.48, 2.02, 14.27], [-8.76, 1.02, 15.68], [0.0, 10.06, 15.68], [-1.72, 7.07, 15.68], [-3.49, 10.08, 15.7], [-10.48, 2.02, 18.55], [-5.22, -1.02, 18.57], [-3.49, 8.1, 18.57], [-1.77, 11.08, 18.57], [-3.49, 10.08, 19.98], [-1.77, 9.09, 21.39], [-3.49, -0.03, 21.39], [-5.22, -3.01, 21.39], [-3.49, 6.05, 21.41], [-3.5, 10.06, 24.06], [-8.62, 1.19, 24.36], [-0.19, 10.11, 24.34], [-1.72, 6.85, 24.3], [-3.5, 6.02, 25.76], [-5.33, -1.22, 27.12], [-3.26, 8.09, 27.12], [-1.87, -0.81, 27.13], [-0.07, 8.04, 26.82], [-3.47, 10.04, 43.25], [-3.97, 0.54, 42.15], [-1.48, -0.33, 41.37], [-3.98, 0.54, 39.44], [-1.48, -0.33, 38.53], [-3.48, 10.05, 37.61], [-1.48, -0.32, 35.74], [-3.48, 10.05, 34.82], [-3.97, 0.54, 33.89], [-3.48, 10.04, 32.0], [-3.97, 0.54, 31.14], [-1.48, -0.35, 30.2], [-9.46, 4.86, 43.25], [-9.96, -4.65, 42.15], [-7.47, 6.59, 41.37], [-9.97, -4.65, 39.44], [-7.47, 6.59, 38.53], [-9.47, 4.86, 37.61], [-7.47, 6.59, 35.74], [-9.47, 4.86, 34.83], [-9.98, -4.65, 33.9], [-9.47, 4.83, 32.0], [-9.99, -4.68, 31.19], [-7.49, 6.53, 30.15], [-0.47, 6.59, 43.25], [-0.98, 9.18, 42.15], [-8.96, 2.26, 41.37], [-0.98, 9.18, 39.44], [-8.97, 2.27, 38.53], [-0.49, 6.59, 37.61], [-8.97, 2.27, 35.74], [-0.48, 6.59, 34.82], [-0.99, 9.17, 33.88], [-0.45, 6.59, 31.98], [-0.98, 9.17, 31.14], [-8.91, 2.27, 30.15], [-4.97, 5.72, 43.25], [-5.47, 8.32, 42.15], [-2.98, 7.45, 41.37], [-5.48, 8.32, 39.44], [-2.98, 7.45, 38.53], [-4.98, 5.73, 37.61], [-2.98, 7.45, 35.74], [-4.98, 5.73, 34.83], [-5.48, 8.32, 33.88], [-4.99, 5.73, 32.0], [-5.48, 8.31, 31.14], [-3.0, 7.46, 30.19], [-6.46, 1.4, 43.25], [-6.97, 3.99, 42.15], [-4.47, 3.13, 41.37], [-6.97, 4.0, 39.44], [-4.48, 3.13, 38.53], [-6.47, 1.4, 37.61], [-4.48, 3.13, 35.74], [-6.47, 1.4, 34.83], [-6.97, 4.0, 33.93], [-6.45, 1.41, 32.01], [-6.97, 3.99, 31.23], [-4.51, 3.17, 30.14], [-7.96, -2.92, 43.25], [-8.46, -0.33, 42.15], [-5.97, -1.19, 41.37], [-8.47, -0.32, 39.44], [-5.98, -1.19, 38.53], [-7.97, -2.92, 37.61], [-5.98, -1.19, 35.74], [-7.98, -2.93, 34.82], [-8.46, -0.33, 33.9], [-7.99, -2.95, 31.98], [-8.44, -0.34, 31.19], [-5.96, -1.19, 30.2], [-1.97, 2.27, 43.25], [-2.47, 4.86, 42.15], [-10.46, -2.06, 41.37], [-2.48, 4.86, 39.44], [-10.47, -2.05, 38.53], [-1.98, 2.27, 37.61], [-10.47, -2.05, 35.74], [-1.99, 2.27, 34.82], [-2.48, 4.87, 33.9], [-2.0, 2.29, 31.98], [-2.49, 4.88, 31.19], [-10.47, -2.06, 30.14]], "relaxed_positions_A": [[-6.99, 4.03, 7.47], [-1.74, 1.0, 7.16], [-3.49, 4.04, 7.15], [-5.25, 1.01, 7.16], [-6.99, -0.0, 8.52], [-8.77, 5.07, 9.98], [-6.99, 1.97, 9.98], [-5.2, 5.06, 9.98], [-3.49, 2.02, 10.03], [-6.99, 0.0, 12.85], [-5.22, 3.01, 12.87], [-3.49, 0.03, 12.87], [-1.77, 3.01, 12.87], [-3.49, 2.02, 14.27], [-1.77, 1.02, 15.68], [-3.49, 4.01, 15.68], [-5.22, 1.02, 15.68], [-6.99, 4.03, 15.7], [-3.49, 2.02, 18.55], [-8.71, 5.03, 18.57], [-6.99, 2.04, 18.57], [-5.26, 5.03, 18.57], [-6.99, 4.03, 19.98], [-5.26, 3.04, 21.39], [-6.99, 6.02, 21.39], [-8.71, 3.04, 21.39], [-6.99, 0.0, 21.41], [-6.98, 4.03, 24.23], [-1.56, 1.15, 24.25], [-3.72, 4.03, 24.35], [-5.2, 0.84, 24.25], [-6.98, 0.02, 25.73], [-8.92, 4.78, 27.16], [-6.67, 1.97, 27.16], [-5.35, 5.33, 27.18], [-3.43, 1.97, 26.76], [-0.0, 4.03, 7.47], [-5.24, 7.05, 7.16], [-6.98, -2.01, 7.15], [-8.74, -5.04, 7.16], [-10.48, 6.05, 8.52], [-1.78, 5.07, 9.98], [-0.0, 1.97, 9.98], [-8.69, -0.99, 9.98], [-6.99, -4.03, 10.03], [0.0, 0.0, 12.85], [-8.71, -3.04, 12.87], [-6.99, 6.08, 12.87], [-5.26, 9.06, 12.87], [-6.99, -4.03, 14.27], [-5.26, 7.07, 15.68], [-6.99, -2.04, 15.68], [-8.71, 7.07, 15.68], [-10.48, -2.02, 15.7], [-6.99, -4.03, 18.55], [-1.72, 5.03, 18.57], [0.0, 2.04, 18.57], [-8.76, -1.02, 18.57], [0.0, 4.03, 19.98], [-8.76, -3.01, 21.39], [0.0, 6.02, 21.39], [-1.72, 3.04, 21.39], [0.0, 0.0, 21.41], [0.0, 4.03, 24.22], [-5.12, 7.17, 24.27], [-7.2, -1.94, 24.25], [-8.62, 6.85, 24.33], [-10.46, 6.03, 25.73], [-1.85, 4.92, 27.14], [-10.3, -4.07, 27.12], [-8.78, -0.85, 27.13], [-6.97, -3.97, 26.77], [-3.49, 10.08, 7.47], [-8.73, 1.0, 7.16], [-10.48, 4.04, 7.15], [-1.76, 7.06, 7.16], [-3.49, 6.05, 8.52], [-5.27, -0.98, 9.98], [-3.5, 8.02, 9.98], [-1.7, 11.11, 9.98], [-0.0, 8.07, 10.03], [-3.49, 6.05, 12.85], [-1.72, 9.06, 12.87], [0.0, 6.08, 12.87], [-8.76, 3.01, 12.87], [-10.48, 2.02, 14.27], [-8.76, 1.02, 15.68], [0.0, 10.06, 15.68], [-1.72, 7.07, 15.68], [-3.49, 10.08, 15.7], [-10.48, 2.02, 18.55], [-5.22, -1.02, 18.57], [-3.49, 8.1, 18.57], [-1.77, 11.08, 18.57], [-3.49, 10.08, 19.98], [-1.77, 9.09, 21.39], [-3.49, -0.03, 21.39], [-5.22, -3.01, 21.39], [-3.49, 6.05, 21.41], [-3.49, 10.08, 24.16], [-8.62, 1.19, 24.34], [-0.17, 10.12, 24.26], [-1.71, 6.82, 24.24], [-3.51, 6.04, 25.74], [-5.28, -1.23, 26.99], [-3.27, 8.14, 26.98], [-1.91, -0.85, 27.0], [-0.06, 8.03, 26.75], [-3.43, 10.04, 43.28], [-3.93, 0.53, 42.18], [-1.44, -0.34, 41.41], [-3.94, 0.53, 39.48], [-1.45, -0.33, 38.57], [-3.44, 10.04, 37.64], [-1.45, -0.33, 35.77], [-3.45, 10.05, 34.84], [-3.95, 0.54, 33.93], [-3.5, 10.04, 32.02], [-4.0, 0.53, 31.22], [-1.5, -0.34, 30.23], [-9.42, 4.85, 43.28], [-9.92, -4.66, 42.18], [-7.43, 6.58, 41.41], [-9.93, -4.65, 39.48], [-7.44, 6.58, 38.57], [-9.43, 4.85, 37.64], [-7.44, 6.58, 35.77], [-9.44, 4.86, 34.83], [-9.95, -4.65, 33.94], [-9.48, 4.84, 32.01], [-10.0, -4.67, 31.26], [-7.5, 6.56, 30.18], [-0.44, 6.58, 43.28], [-0.94, 9.17, 42.18], [-8.93, 2.26, 41.41], [-0.95, 9.18, 39.48], [-8.93, 2.26, 38.57], [-0.45, 6.58, 37.64], [-8.93, 2.26, 35.77], [-0.45, 6.59, 34.83], [-0.97, 9.18, 33.93], [-0.49, 6.58, 32.0], [-1.02, 9.17, 31.23], [-8.96, 2.26, 30.18], [-4.93, 5.72, 43.28], [-5.43, 8.31, 42.18], [-2.94, 7.44, 41.41], [-5.44, 8.31, 39.48], [-2.94, 7.45, 38.57], [-4.94, 5.72, 37.64], [-2.94, 7.45, 35.77], [-4.95, 5.73, 34.83], [-5.46, 8.32, 33.93], [-5.01, 5.72, 32.01], [-5.51, 8.32, 31.22], [-3.02, 7.44, 30.22], [-6.43, 1.4, 43.28], [-6.93, 3.99, 42.18], [-4.44, 3.12, 41.41], [-6.94, 3.99, 39.48], [-4.44, 3.13, 38.57], [-6.44, 1.4, 37.64], [-4.44, 3.13, 35.77], [-6.44, 1.41, 34.83], [-6.95, 4.0, 33.95], [-6.48, 1.41, 32.01], [-7.0, 3.99, 31.24], [-4.51, 3.15, 30.18], [-7.92, -2.93, 43.28], [-8.43, -0.33, 42.18], [-5.93, -1.2, 41.41], [-8.43, -0.33, 39.48], [-5.94, -1.2, 38.57], [-7.93, -2.92, 37.64], [-5.94, -1.2, 35.77], [-7.94, -2.92, 34.84], [-8.44, -0.33, 33.94], [-8.01, -2.94, 32.01], [-8.48, -0.33, 31.26], [-5.99, -1.19, 30.22], [-1.93, 2.26, 43.28], [-2.44, 4.85, 42.18], [-10.42, -2.06, 41.41], [-2.44, 4.86, 39.48], [-10.43, -2.06, 38.57], [-1.95, 2.26, 37.64], [-10.43, -2.06, 35.77], [-1.95, 2.27, 34.83], [-2.46, 4.86, 33.94], [-2.0, 2.28, 32.0], [-2.52, 4.86, 31.26], [-10.48, -2.06, 30.16]], "largest_force_eV_per_A": 0.038}, "notes_on_the_results": {"warnings": ["The Fermi level has reached r²SCAN's own conduction band, whose carriers hold it back, so the barriers are less sure. The edges are read just behind the relaxed atoms."]}, "run_times": ["structure search with the learned potential PET-MAD and D3 (192 atoms): 273 s on 16 vCPUs (AMD EPYC).", "r²SCAN+rVV10 potentials and edges of a bulk crystal in our DFT code (9 atoms): 5 s on 16 vCPUs (AMD EPYC).", "HSE06 band edges of a bulk crystal in our DFT code (9 atoms): 8 s on 16 vCPUs (AMD EPYC).", "r²SCAN+rVV10 relaxation of a slab in our DFT code, 3 runs (84 to 192 atoms): 151 to 1,460 s each on 16 vCPUs (Intel Xeon).", "r²SCAN+rVV10 single point of a slab in our DFT code (192 atoms): 545 s on 60 vCPUs (Intel Xeon).", "r²SCAN+rVV10 single point of a slab in our DFT code, 2 runs (84 to 108 atoms): 288 to 355 s each on 16 vCPUs (Intel Xeon)."]}